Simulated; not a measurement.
{"formula": "Sr3As2O", "space_group": "Pbam", "property": "effective masses", "method": {"name": "r²SCAN+rVV10 without spin–orbit coupling or phonons, as the bare bands' conductivity masses, averaged over each edge's carriers at 300 K", "program": "The DFT code and BoltzTraP2 26.3.1", "known_error": "In our tests against HSE06 with spin–orbit coupling, r²SCAN's mean masses were 8% off for the electrons of 12 semiconductors and 13% off for the holes of nine, which were mostly too light."}, "notes": ["A carrier's mass is the harmonic mean over directions.", "The distance to the next band is the least at one k-point, among the states within 0.1 eV of the edge.", "Coordinates of k are in the reciprocal axes of the conventional cell."], "caution": "The crystal's structure or ground state is in some doubt; see the notes after the results.", "values": {"electron_mass_mₑ": 0.65, "electron_masses_by_direction_mₑ": {"along b": 0.3, "along c": 1.2, "along a": 2.4}, "electron_density_of_states_mass_mₑ": 2.2, "effective_density_of_conduction_states_at_300_K_per_cm3": 8.3e+19, "conduction_bottom_at": "near k = (0.27, 0.5, 0)", "distance_to_the_next_conduction_band_eV": 0.0, "hole_mass_mₑ": 0.66, "hole_masses_by_direction_mₑ": {"along b": 0.36, "along a": 0.71, "along c": 2.9}, "hole_density_of_states_mass_mₑ": 0.91, "effective_density_of_valence_states_at_300_K_per_cm3": 2.2e+19, "valence_top_at": "Γ", "distance_to_the_next_valence_band_eV": 0.07}, "structure": {"cell": {"a": 11.026, "b": 11.139, "c": 4.761}, "sites": [["Sr", "4g", 0.0162, 0.1781, 0], ["Sr", "4g", 0.1812, 0.5078, 0], ["Sr", "4h", 0.2452, 0.7425, 0.5], ["As", "4h", 0.0095, 0.3889, 0.5], ["As", "4h", 0.1112, 0.984, 0.5], ["O", "4g", 0.2366, 0.2137, 0]], "relaxed_in": "r²SCAN+rVV10", "starting_structure": "a guess, made by putting other elements into a known structure and scaling its cell"}, "ground_state": {"method": "r²SCAN+rVV10", "program": "dft", "energy_above_hull_meV_per_atom": 31, "magnetic_order": "none"}, "notes_on_the_results": {"notes": ["The remaining notes are on the crystal's structure and ground state.", "At its size, the gap in r²SCAN+rVV10 is typically 20 to 40% too narrow, by our tests, and can be under half the real one."]}, "run_times": {"this_property": ["r²SCAN+rVV10 single point with band energies, 6 runs (24 atoms, 16 k-points): from 14 s (bands at 24 k-points) to 60 s (bands at 320 k-points) on 16 vCPUs (AMD EPYC), summing to 4.4 min.", "r²SCAN+rVV10 single point with band energies (24 atoms, 16 k-points, bands at 2 k-points): 16 s on 4 vCPUs (AMD EPYC).", "BoltzTraP2, band interpolation and Boltzmann transport (24 atoms, 10 bands, 629 irreducible k-points): 9 s on 4 vCPUs (AMD EPYC).", "Together these used 73 vCPU-minutes."]}}